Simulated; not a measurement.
{"subject": "Diffusion of Ru along the Σ11 (113)[1-10] symmetric tilt boundary of Cu (fcc)", "series": ["Solutes and the host's own atoms diffusing along the Σ11 (113)[1-10] symmetric tilt boundary of Cu (fcc), in which the moving element changes", "Diffusion of Ru along grain boundaries of Cu (fcc), in which the boundary changes", "Diffusion of Ru along the Σ11 (113)[1-10] symmetric tilt boundary of metals, in which the host changes"], "method": "Plane-wave PAW r²SCAN, at a cutoff of 450 eV, with no spin–orbit coupling, zero-point energy, tunnelling or entropy. The periodic cell has 176 sites and one defect, 9.8 Å from its images. Its size is fixed, as are the atoms at its second boundary, 12.0 Å away. The perfect crystal's cell has 108 sites, and meshes that are about as dense. A learned potential proposed the defect's forms and the hops between them, some of several atoms at once, within about 4.5 Å of the boundary. An optimiser of ours then relaxed on r²SCAN's forces the forms that might be lowest, and the forms and saddles of the lowest routes, aiming at 0.03 eV/Å, on 4 k-points and with a Gaussian smearing of 0.25 eV. It passed by those of the host's hops that the potential, corrected by the case's DFT results, put about 0.3 eV or more under their route's top. Hops in which atoms pass from site to site in a ring round the cell were left out. Each relaxed hop was traced from end to end, in steps that move no atom by more than about 1 Å, so a short one may have no points but its ends and its top. No frequencies were calculated. Each energy is a single point on 30 k-points, with a search for lower electronic states, extrapolated from a smearing of 0.15 eV. There the program solves a few k-points and interpolates to the rest, and the search's trials take a coarser mesh. The other methods are such single points on r²SCAN's deciding structures, on 30 k-points, scaled to their own volume of Cu: PBEsol (360 eV, lengths × 0.9964) and RPBE (360 eV, lengths × 1.0269). Lengths, charges and moments are r²SCAN's. A route is a chain of hops that carries Ru on without end, at least partly along the named direction, and its migration barrier is its highest point over that defect's lowest form. A guest and its vacancy or extra atom travel together, within about half the cell's width, so routes on which they part are left out. Each activation energy counts from the lowest state in its own cell, so where the boundary binds the mover it can have a higher one than the crystal and still carry more. An activation energy adds the cost of forming that defect from the lowest state of Ru in the same cell, with the host's atoms taken from or given to the perfect crystal.", "known_errors": "In random cases without a gap, a second search, twice as hard and on another potential, changed the easiest direction's value by 0.03 eV on average (2% of the mean value), and by over 0.1 eV in 4 of 32, and the other direction's by 0.02 eV on average (1% of the mean value), and by over 0.1 eV in 3 of 32. In tests, mostly of metals' grain boundaries, a new search in a cell of about twice the area changed the easiest direction's value by 0.15 eV on average (8% of the mean value), and by over 0.1 eV in 7 of 12, and the other direction's by 0.13 eV on average (6% of the mean value), and by over 0.1 eV in 3 of 11. One ordered boundary or interface at 0 K isn't a real one, which is more disordered and has many routes.", "lab_check": "This sort missed its lab check, of activation energies in metals. Differences between guests in one metal were off by 0.41 eV, or 148% of their measured size. Differences between metals' self-diffusion were off by 0.50 eV, or 54% of their measured size. Most guests' measurements are of the triple product, which includes segregation, and were compared with the route's top over the guest in the perfect crystal. The median of three of our higher-energy boundaries stood for a polycrystal. Each was taken in its easiest direction, though a real polycrystal needs the harder ones too.", "clean_boundary": {"method": "r²SCAN", "crystal": "fcc", "sigma": 11, "disorientation_deg": 50.48, "energy_J_m2": 0.348, "excess_volume_A": 0.14, "work_of_separation_J_m2": 3.36, "roomiest_hole_radius_A": 1.92, "roomiest_hole_radius_in_the_bulk_A": 1.79, "repeat_in_coincidence_cells": 1, "found_by": "A search of 2,376 trials on interatomic potentials, ranked by the learned PET-MAD, varied the grains' slide, the boundary's number of atoms and its repeat, at the crystal's composition. r²SCAN relaxed the lowest candidates, and this is the lowest of those that ended soundly, or the simplest that ties with it."}, "in_the_perfect_crystal": [{"defect": "Ru on a site", "searched": {"PET-MAD": {"starts": 5, "forms": 1}, "r²SCAN": {"forms": 1}}, "forms": [{"form": "A", "Ru": {"neighbours_A": {"Cu": [2.55, 2.55, 2.55, 2.55, 2.55, 2.56, 2.56, 2.56, 2.56, 2.56, 2.56, 2.56]}, "next_atom_beyond_those_A": 3.58, "Voronoi_volume_A3": 11.8, "from_the_nearest_Cu_site_A": 0.0, "Bader_charge_e": -0.25, "moment_muB": -0.0}, "over_the_lowest_form_eV": {"r²SCAN": 0.0}}], "lowest_form_over_the_lowest_state_of_Ru_here_eV": {"r²SCAN": 0.0, "PBEsol": 0.0, "RPBE": 0.0}}, {"defect": "Ru in place of Cu, with one Cu vacancy", "searched": {"PET-MAD": {"starts": 20, "forms": 6, "paths": 9}, "r²SCAN": {"forms": 6, "paths": 1}}, "forms": [{"form": "A", "Ru": {"neighbours_A": {"Cu": [2.54, 2.55, 2.55, 2.55, 2.55, 2.55, 2.56, 2.56, 2.56, 2.56, 2.56, 2.56]}, "next_atom_beyond_those_A": 3.56, "Voronoi_volume_A3": 11.8, "from_the_nearest_Cu_site_A": 0.02, "Bader_charge_e": -0.25, "moment_muB": -0.0}, "emptiest_Cu_site_before_it_was_emptied": {"neighbours_A": {"Cu": [2.53, 2.53, 2.53, 2.53, 2.53, 2.53, 2.53, 2.53, 2.53, 2.53, 2.53, 2.53]}, "next_atom_beyond_those_A": 3.58, "Voronoi_volume_A3": 11.4}, "nearest_atom_to_that_site_now_A": 2.48, "Ru_to_that_A": 4.36, "over_the_lowest_form_eV": {"r²SCAN": 0.0}}, {"form": "B", "Ru": {"neighbours_A": {"Cu": [2.55, 2.55, 2.55, 2.56, 2.56, 2.56, 2.56, 2.56, 2.56, 2.56, 2.56, 2.56]}, "next_atom_beyond_those_A": 3.57, "Voronoi_volume_A3": 11.8, "from_the_nearest_Cu_site_A": 0.01, "Bader_charge_e": -0.25, "moment_muB": 0.0}, "emptiest_Cu_site_before_it_was_emptied": {"neighbours_A": {"Cu": [2.53, 2.53, 2.53, 2.53, 2.53, 2.53, 2.53, 2.53, 2.53, 2.53, 2.53, 2.53]}, "next_atom_beyond_those_A": 3.58, "Voronoi_volume_A3": 11.4}, "nearest_atom_to_that_site_now_A": 2.49, "Ru_to_that_A": 5.65, "over_the_lowest_form_eV": {"r²SCAN": 0.05}}, {"form": "C", "Ru": {"neighbours_A": {"Cu": [2.55, 2.55, 2.55, 2.55, 2.56, 2.56, 2.56, 2.56, 2.56, 2.56, 2.56, 2.58]}, "next_atom_beyond_those_A": 3.57, "Voronoi_volume_A3": 11.8, "from_the_nearest_Cu_site_A": 0.01, "Bader_charge_e": -0.25, "moment_muB": -0.0}, "emptiest_Cu_site_before_it_was_emptied": {"neighbours_A": {"Cu": [2.53, 2.53, 2.53, 2.53, 2.53, 2.53, 2.53, 2.53, 2.53, 2.53, 2.53, 2.53]}, "next_atom_beyond_those_A": 3.58, "Voronoi_volume_A3": 11.4}, "nearest_atom_to_that_site_now_A": 2.46, "Ru_to_that_A": 5.04, "over_the_lowest_form_eV": {"r²SCAN": 0.1}}, {"form": "D", "Ru": {"neighbours_A": {"Cu": [2.52, 2.52, 2.52, 2.52, 2.55, 2.55, 2.57, 2.57, 2.58, 2.58, 2.58]}, "next_atom_beyond_those_A": 3.49, "Voronoi_volume_A3": 12.7, "from_the_nearest_Cu_site_A": 0.06, "Bader_charge_e": -0.23, "moment_muB": 0.0}, "emptiest_Cu_site_before_it_was_emptied": {"neighbours_A": {"Cu": [2.53, 2.53, 2.53, 2.53, 2.53, 2.53, 2.53, 2.53, 2.53, 2.53, 2.53, 2.53]}, "next_atom_beyond_those_A": 3.58, "Voronoi_volume_A3": 11.4}, "nearest_atom_to_that_site_now_A": 2.46, "Ru_to_that_A": 2.46, "over_the_lowest_form_eV": {"r²SCAN": 0.13}}], "lowest_form_over_the_lowest_state_of_Ru_here_eV": {"r²SCAN": 1.13, "PBEsol": 1.23, "RPBE": 0.98}, "main_hops": [{"hop": 1, "between_forms": ["D", "D"], "atoms_that_move_A": [["Ru", 2.4]], "Ru_at_the_top": {"neighbours_A": {"Cu": [2.41, 2.41, 2.41, 2.41, 2.73, 2.73, 2.73, 2.73]}, "next_atom_beyond_those_A": 3.28, "Voronoi_volume_A3": 14.8, "Bader_charge_e": -0.03, "moment_muB": 1.37}, "top_over_its_two_ends_eV": {"r²SCAN": [1.14, 1.14]}, "top_over_the_lowest_form_eV": {"r²SCAN": 1.26}}], "lowest_route_in_any_direction": {"hops_in_a_repeat": 5, "repeat_A": 2.53, "highest_hop": 1, "migration_barrier_eV": {"r²SCAN": 1.26, "PBEsol": 1.33, "RPBE": 1.22}}}, {"defect": "Ru as an interstitial, or on a site beside an interstitial Cu atom", "not_calculated": "The learned potential put this defect's forms, and any routes that it found, over 1 eV above another's."}], "at_the_boundary": [{"defect": "Ru on a site", "searched": {"PET-MAD": {"starts": 21, "forms": 5}, "r²SCAN": {"forms": 4}}, "forms": [{"form": "A", "Ru": {"height_A": 0.0, "neighbours_A": {"Cu": [2.56, 2.56, 2.56, 2.57, 2.58, 2.58, 2.59, 2.59, 2.63, 2.63, 2.63, 2.64]}, "next_atom_beyond_those_A": 3.56, "Voronoi_volume_A3": 12.5, "from_the_nearest_Cu_site_A": 0.05, "Bader_charge_e": -0.23, "moment_muB": -0.0}, "over_the_lowest_form_eV": {"r²SCAN": 0.0}}, {"form": "B", "Ru": {"height_A": 4.36, "neighbours_A": {"Cu": [2.54, 2.55, 2.55, 2.55, 2.55, 2.56, 2.56, 2.56, 2.56, 2.56, 2.57, 2.57]}, "next_atom_beyond_those_A": 3.52, "Voronoi_volume_A3": 11.8, "from_the_nearest_Cu_site_A": 0.02, "Bader_charge_e": -0.25, "moment_muB": 0.0}, "over_the_lowest_form_eV": {"r²SCAN": 0.04}}, {"form": "C", "Ru": {"height_A": 3.32, "neighbours_A": {"Cu": [2.54, 2.54, 2.54, 2.55, 2.55, 2.55, 2.55, 2.55, 2.56, 2.57, 2.57, 2.57]}, "next_atom_beyond_those_A": 3.56, "Voronoi_volume_A3": 11.8, "from_the_nearest_Cu_site_A": 0.02, "Bader_charge_e": -0.25, "moment_muB": 0.0}, "over_the_lowest_form_eV": {"r²SCAN": 0.08}}], "lowest_form_over_the_lowest_state_of_Ru_here_eV": {"r²SCAN": 0.0, "PBEsol": 0.0, "RPBE": 0.0}}, {"defect": "Ru in place of Cu, with one Cu vacancy", "searched": {"PET-MAD": {"starts": 142, "forms": 111, "paths": 133}, "r²SCAN": {"forms": 17, "paths": 11, "further_tops_looked_at": 1}}, "forms": [{"form": "A", "Ru": {"height_A": 0.01, "neighbours_A": {"Cu": [2.55, 2.56, 2.57, 2.57, 2.57, 2.58, 2.58, 2.59, 2.62, 2.63, 2.63, 2.63]}, "next_atom_beyond_those_A": 3.56, "Voronoi_volume_A3": 12.5, "from_the_nearest_Cu_site_A": 0.06, "Bader_charge_e": -0.22, "moment_muB": 0.0}, "emptiest_Cu_site_before_it_was_emptied": {"height_A": 1.19, "neighbours_A": {"Cu": [2.39, 2.49, 2.51, 2.51, 2.51, 2.51, 2.53, 2.53, 2.57, 2.59, 2.59]}, "next_atom_beyond_those_A": 3.48, "Voronoi_volume_A3": 11.8}, "nearest_atom_to_that_site_now_A": 2.21, "Ru_to_that_A": 4.4, "over_the_lowest_form_eV": {"r²SCAN": 0.0}}, {"form": "B", "Ru": {"height_A": 0.0, "neighbours_A": {"Cu": [2.55, 2.56, 2.56, 2.57, 2.57, 2.57, 2.57, 2.59, 2.62, 2.62, 2.64, 2.64]}, "next_atom_beyond_those_A": 3.49, "Voronoi_volume_A3": 12.4, "from_the_nearest_Cu_site_A": 0.06, "Bader_charge_e": -0.24, "moment_muB": 0.0}, "emptiest_Cu_site_before_it_was_emptied": {"height_A": 1.19, "neighbours_A": {"Cu": [2.39, 2.49, 2.51, 2.51, 2.51, 2.51, 2.53, 2.53, 2.57, 2.59, 2.59]}, "next_atom_beyond_those_A": 3.48, "Voronoi_volume_A3": 11.8}, "nearest_atom_to_that_site_now_A": 2.19, "Ru_to_that_A": 3.55, "over_the_lowest_form_eV": {"r²SCAN": 0.02}}, {"form": "C", "Ru": {"height_A": 2.2, "neighbours_A": {"Cu": [2.52, 2.54, 2.54, 2.54, 2.55, 2.56, 2.56, 2.56, 2.56, 2.57, 2.58, 2.58]}, "next_atom_beyond_those_A": 3.54, "Voronoi_volume_A3": 11.8, "from_the_nearest_Cu_site_A": 0.03, "Bader_charge_e": -0.27, "moment_muB": -0.0}, "emptiest_Cu_site_before_it_was_emptied": {"height_A": 1.19, "neighbours_A": {"Cu": [2.39, 2.49, 2.51, 2.51, 2.51, 2.51, 2.53, 2.53, 2.57, 2.59, 2.59]}, "next_atom_beyond_those_A": 3.48, "Voronoi_volume_A3": 11.8}, "nearest_atom_to_that_site_now_A": 2.23, "Ru_to_that_A": 3.53, "over_the_lowest_form_eV": {"r²SCAN": 0.06}}, {"form": "D", "Ru": {"height_A": 2.17, "neighbours_A": {"Cu": [2.51, 2.51, 2.54, 2.54, 2.55, 2.56, 2.57, 2.58, 2.58, 2.59, 2.59]}, "next_atom_beyond_those_A": 3.51, "Voronoi_volume_A3": 12.8, "from_the_nearest_Cu_site_A": 0.06, "Bader_charge_e": -0.22, "moment_muB": 0.49}, "emptiest_Cu_site_before_it_was_emptied": {"height_A": 1.19, "neighbours_A": {"Cu": [2.39, 2.49, 2.51, 2.51, 2.51, 2.51, 2.53, 2.53, 2.57, 2.59, 2.59]}, "next_atom_beyond_those_A": 3.48, "Voronoi_volume_A3": 11.8}, "nearest_atom_to_that_site_now_A": 2.19, "Ru_to_that_A": 2.45, "over_the_lowest_form_eV": {"r²SCAN": 0.18}}, {"form": "E", "Ru": {"height_A": 1.17, "neighbours_A": {"Cu": [2.43, 2.5, 2.5, 2.53, 2.57, 2.58, 2.58, 2.59, 2.6, 2.65]}, "next_atom_beyond_those_A": 3.24, "Voronoi_volume_A3": 13.3, "from_the_nearest_Cu_site_A": 0.11, "Bader_charge_e": -0.19, "moment_muB": 0.56}, "emptiest_Cu_site_before_it_was_emptied": {"height_A": 1.19, "neighbours_A": {"Cu": [2.39, 2.49, 2.51, 2.51, 2.51, 2.51, 2.53, 2.53, 2.57, 2.59, 2.59]}, "next_atom_beyond_those_A": 3.48, "Voronoi_volume_A3": 11.8}, "nearest_atom_to_that_site_now_A": 2.17, "Ru_to_that_A": 2.42, "over_the_lowest_form_eV": {"r²SCAN": 0.27}}, {"form": "F", "Ru": {"height_A": 1.19, "neighbours_A": {"Cu": [2.45, 2.5, 2.51, 2.52, 2.54, 2.58, 2.59, 2.62, 2.63, 2.7]}, "next_atom_beyond_those_A": 3.32, "Voronoi_volume_A3": 13.5, "from_the_nearest_Cu_site_A": 0.15, "Bader_charge_e": -0.15, "moment_muB": 0.96}, "emptiest_Cu_site_before_it_was_emptied": {"height_A": 2.2, "neighbours_A": {"Cu": [2.49, 2.51, 2.51, 2.53, 2.53, 2.54, 2.54, 2.54, 2.54, 2.55, 2.57, 2.57]}, "next_atom_beyond_those_A": 3.55, "Voronoi_volume_A3": 11.5}, "nearest_atom_to_that_site_now_A": 2.37, "Ru_to_that_A": 2.37, "over_the_lowest_form_eV": {"r²SCAN": 0.43}}], "lowest_form_over_the_lowest_state_of_Ru_here_eV": {"r²SCAN": 0.95, "PBEsol": 1.05, "RPBE": 0.81}, "main_hops": [{"hop": 1, "between_forms": ["E", "E"], "atoms_that_move_A": [["Ru", 2.32]], "Ru_at_the_top": {"height_A": 1.01, "neighbours_A": {"Cu": [2.42, 2.45, 2.45, 2.51, 2.51, 2.7, 2.7, 2.75, 2.75]}, "next_atom_beyond_those_A": 3.35, "Voronoi_volume_A3": 14.5, "Bader_charge_e": -0.09, "moment_muB": 1.25}, "top_over_its_two_ends_eV": {"r²SCAN": [0.36, 0.36]}, "top_over_the_lowest_form_eV": {"r²SCAN": 0.63}}, {"hop": 2, "between_forms": ["one that isn't listed", "one that isn't listed"], "atoms_that_move_A": [["Cu", 2.54]], "Cu_at_the_top": {"height_A": 0.7, "neighbours_A": {"Cu": [2.34, 2.34, 2.36, 2.5, 2.52, 2.6, 2.61]}, "next_atom_beyond_those_A": 3.1, "Voronoi_volume_A3": 14.6, "Bader_charge_e": 0.06, "moment_muB": -0.0}, "top_over_the_lowest_form_eV": {"r²SCAN": 1.04}}, {"hop": 3, "between_forms": ["one that isn't listed", "one that isn't listed"], "atoms_that_move_A": [["Ru", 2.31]], "Ru_at_the_top": {"height_A": 1.56, "neighbours_A": {"Cu": [2.42, 2.43, 2.44, 2.44, 2.66, 2.66, 2.66, 2.79, 2.8]}, "next_atom_beyond_those_A": 3.2, "Voronoi_volume_A3": 14.5, "Bader_charge_e": -0.1, "moment_muB": 1.21}, "top_over_the_lowest_form_eV": {"r²SCAN": 1.05}}, {"hop": 4, "between_forms": ["D", "F"], "atoms_that_move_A": [["Ru", 2.32]], "Ru_at_the_top": {"height_A": 1.64, "neighbours_A": {"Cu": [2.42, 2.43, 2.44, 2.45, 2.63, 2.79, 2.8, 2.88]}, "next_atom_beyond_those_A": 3.09, "Voronoi_volume_A3": 14.9, "Bader_charge_e": -0.04, "moment_muB": 1.39}, "top_over_its_two_ends_eV": {"r²SCAN": [0.91, 0.67]}, "top_over_the_lowest_form_eV": {"r²SCAN": 1.09}}], "lowest_route_along_[1-10]": {"hops_in_a_repeat": 5, "repeat_A": {"[1-10]": 2.53, "[33-2]": 0.0}, "highest_hop": 1, "migration_barrier_eV": {"r²SCAN": 0.63, "PBEsol": 0.71, "RPBE": 0.67}}, "lowest_route_along_[33-2]": {"hops_in_a_repeat": 14, "repeat_A": {"[1-10]": 1.27, "[33-2]": 4.19}, "highest_hop": 4, "migration_barrier_eV": {"r²SCAN": 1.09, "PBEsol": 1.17, "RPBE": 1.09}}}, {"defect": "Ru as an interstitial, or on a site beside an interstitial Cu atom", "not_calculated": "The learned potential put this defect's forms, and any routes that it found, over 1 eV above another's."}], "result": {"in the perfect crystal": {"carried_in_r²SCAN_by": "Ru in place of Cu, with one Cu vacancy", "activation_energy_eV": {"r²SCAN": 2.39, "PBEsol": 2.56, "RPBE": 2.2}}, "along [1-10]": {"carried_in_r²SCAN_by": "Ru in place of Cu, with one Cu vacancy", "activation_energy_eV": {"r²SCAN": 1.59, "PBEsol": 1.76, "RPBE": 1.49}}, "along [33-2]": {"carried_in_r²SCAN_by": "Ru in place of Cu, with one Cu vacancy", "activation_energy_eV": {"r²SCAN": 2.05, "PBEsol": 2.22, "RPBE": 1.9}}, "segregation_energy_eV_negative_if_bound": {"r²SCAN": 0.0, "PBEsol": 0.0, "RPBE": 0.04}, "easiest_top_over_the_lowest_state_in_the_perfect_crystal_eV": {"r²SCAN": 1.59, "PBEsol": 1.76, "RPBE": 1.53}, "easiest_direction_less_the_perfect_crystal_eV": {"r²SCAN": -0.81, "PBEsol": -0.8, "RPBE": -0.71}, "agreement": "The methods agree on the sign. In r²SCAN, PBEsol and RPBE the activation energy is lower along the boundary. They span 0.10 eV, or 12% of the largest.", "with_the_segregation_energy_counted": {"about": "That difference plus the segregation energy is the change in the activation energy of the flux of Ru, while it's dilute and in equilibrium with the perfect crystal. A strongly bound one soon fills its sites, and then gains less.", "easiest_direction_less_the_perfect_crystal_eV": {"r²SCAN": -0.81, "PBEsol": -0.8, "RPBE": -0.68}, "agreement": "The methods agree on the sign. In r²SCAN, PBEsol and RPBE that flux has a lower activation energy along the boundary. They span 0.13 eV, or 16% of the largest."}, "log10_rates": {"about": "The common logarithm of (kT/h) exp(−E/kT), per second, with that activation energy as E. The prefactor is assumed, and entropies and correlation are left out, so it may be off by a few powers of ten.", "at_100_C": {"easiest direction": {"r²SCAN": -8.6, "PBEsol": -10.9, "RPBE": -7.2, "spread": 3.7}, "perfect crystal": {"r²SCAN": -19.4, "PBEsol": -21.7, "RPBE": -16.8, "spread": 4.9}}, "at_400_C": {"easiest direction": {"r²SCAN": 1.2, "PBEsol": -0.0, "RPBE": 2.0, "spread": 2.0}, "perfect crystal": {"r²SCAN": -4.7, "PBEsol": -6.0, "RPBE": -3.3, "spread": 2.7}}}}, "structures": {"of": "Ru in place of Cu, with one Cu vacancy, at the boundary, relaxed in r²SCAN", "cell_A": [[5.0567, -8.3857, 0.0], [5.0567, 8.3857, 0.0], [0.0, 0.0, 24.0057]], "boundary_at_z_A": 12.0, "symbols": "Cu Cu Cu Cu Cu Cu Cu Cu Cu Cu Cu Cu Cu Cu Cu Cu Cu Cu Cu Cu Cu Cu Cu Cu Cu Cu Cu Cu Cu Cu Cu Cu Cu Cu Cu Cu Cu Cu Cu Cu Cu Cu Cu Cu Cu Cu Cu Cu Cu Cu Cu Cu Cu Cu Cu Cu Cu Cu Cu Cu Cu Cu Cu Cu Cu Cu Cu Cu Cu Cu Cu Cu Cu Cu Cu Cu Cu Cu Cu Cu Cu Cu Cu Cu Cu Cu Cu Cu Cu Cu Cu Cu Cu Cu Cu Cu Cu Cu Cu Cu Cu Cu Cu Cu Cu Cu Cu Cu Cu Cu Cu Cu Cu Cu Cu Cu Cu Cu Cu Cu Cu Cu Cu Cu Cu Cu Cu Cu Cu Cu Cu Cu Cu Cu Cu Cu Cu Cu Cu Cu Cu Cu Cu Cu Cu Cu Cu Cu Cu Cu Cu Cu Cu Cu Cu Cu Cu Cu Cu Cu Cu Cu Cu Cu Cu Cu Cu Cu Cu Cu Cu Cu Cu Cu Ru", "lowest_form_A": [[3.16, 2.12, 0.0], [1.9, 0.2, 1.2], [1.9, 0.2, 22.81], [5.69, 2.12, 0.0], [4.42, 0.2, 1.2], [4.42, 0.2, 22.81], [6.95, 6.31, 0.0], [5.69, 4.39, 1.2], [5.69, 4.39, 22.81], [6.95, -2.08, 0.0], [5.69, -4.0, 1.2], [5.69, -4.0, 22.81], [8.22, 2.12, 0.0], [6.95, 0.2, 1.2], [6.95, 0.2, 22.81], [9.48, 6.31, 0.0], [8.22, 4.39, 1.2], [8.22, 4.39, 22.81], [9.48, -2.08, 0.0], [8.22, -4.0, 1.2], [8.22, -4.0, 22.81], [10.75, 2.12, 0.0], [9.48, 0.2, 1.2], [9.48, 0.2, 22.81], [1.9, 2.47, 2.21], [0.64, 0.57, 3.33], [3.17, 2.85, 4.38], [1.91, 0.95, 5.48], [1.91, 3.23, 6.54], [0.65, 1.33, 7.62], [3.2, 3.62, 8.71], [1.93, 1.71, 9.78], [1.97, 3.99, 10.81], [1.94, 3.98, 13.19], [1.93, 1.7, 14.22], [3.2, 3.62, 15.29], [0.65, 1.33, 16.38], [1.92, 3.24, 17.46], [1.91, 0.95, 18.53], [3.17, 2.85, 19.62], [0.64, 0.57, 20.68], [1.9, 2.47, 21.8], [4.43, 2.47, 2.21], [3.16, 0.57, 3.33], [5.69, 2.85, 4.38], [4.44, 0.95, 5.48], [4.44, 3.23, 6.54], [3.18, 1.34, 7.64], [5.69, 3.62, 8.7], [4.45, 1.76, 9.83], [3.22, 2.07, 11.99], [4.47, 4.0, 13.02], [4.46, 1.73, 14.17], [5.7, 3.62, 15.29], [3.19, 1.34, 16.37], [4.44, 3.24, 17.46], [4.44, 0.95, 18.53], [5.7, 2.85, 19.62], [3.17, 0.57, 20.67], [4.43, 2.47, 21.8], [5.69, 6.66, 2.2], [4.43, 4.76, 3.33], [6.96, 7.04, 4.37], [5.7, 5.14, 5.47], [5.7, 7.42, 6.52], [4.44, 5.52, 7.64], [6.97, 7.8, 8.67], [5.69, 5.88, 9.8], [5.71, 8.14, 10.79], [4.45, 6.29, 11.98], [5.72, 8.15, 13.2], [5.7, 5.88, 14.19], [6.98, 7.8, 15.33], [4.44, 5.52, 16.37], [5.71, 7.42, 17.48], [5.7, 5.14, 18.53], [6.96, 7.04, 19.63], [4.43, 4.76, 20.68], [5.69, 6.66, 21.8], [5.69, -1.72, 2.2], [4.43, -3.63, 3.33], [6.96, -1.34, 4.38], [5.7, -3.25, 5.48], [5.7, -0.96, 6.54], [4.44, -2.87, 7.65], [6.97, -0.58, 8.68], [5.71, -2.49, 9.81], [5.7, -0.2, 10.81], [4.45, -2.11, 12.0], [5.72, -0.21, 13.2], [5.72, -2.49, 14.2], [6.98, -0.58, 15.32], [4.45, -2.86, 16.37], [5.71, -0.96, 17.47], [5.7, -3.25, 18.52], [6.96, -1.34, 19.63], [4.43, -3.62, 20.67], [5.69, -1.72, 21.8], [6.96, 2.47, 2.21], [5.69, 0.57, 3.33], [8.22, 2.85, 4.38], [6.96, 0.95, 5.48], [6.96, 3.23, 6.54], [5.7, 1.33, 7.65], [8.22, 3.61, 8.69], [6.96, 1.71, 9.8], [6.9, 3.98, 10.82], [5.73, 2.05, 12.0], [6.98, 3.99, 13.19], [6.98, 1.71, 14.2], [8.24, 3.61, 15.33], [5.71, 1.33, 16.36], [6.96, 3.23, 17.46], [6.96, 0.95, 18.53], [8.23, 2.85, 19.62], [5.69, 0.57, 20.68], [6.96, 2.47, 21.8], [8.22, 6.66, 2.2], [6.96, 4.76, 3.33], [9.49, 7.04, 4.38], [8.22, 5.14, 5.48], [8.23, 7.42, 6.54], [6.96, 5.52, 7.64], [9.5, 7.8, 8.69], [8.22, 5.9, 9.81], [8.24, 8.19, 10.8], [6.97, 6.25, 12.0], [8.24, 8.18, 13.2], [8.24, 5.91, 14.2], [9.51, 7.81, 15.32], [6.97, 5.52, 16.37], [8.24, 7.42, 17.47], [8.23, 5.14, 18.52], [9.49, 7.04, 19.63], [6.96, 4.76, 20.68], [8.22, 6.66, 21.8], [8.22, -1.72, 2.2], [6.95, -3.63, 3.33], [9.49, -1.35, 4.37], [8.22, -3.25, 5.47], [8.23, -0.97, 6.53], [6.97, -2.87, 7.64], [9.5, -0.59, 8.67], [8.25, -2.49, 9.81], [8.24, -0.2, 10.8], [6.99, -2.12, 12.0], [8.25, -0.2, 13.19], [8.26, -2.49, 14.18], [9.51, -0.59, 15.33], [6.98, -2.86, 16.36], [8.23, -0.96, 17.48], [8.23, -3.24, 18.53], [9.49, -1.34, 19.63], [6.96, -3.63, 20.68], [8.22, -1.72, 21.8], [9.48, 2.47, 2.2], [8.22, 0.57, 3.33], [10.75, 2.85, 4.38], [9.49, 0.94, 5.47], [9.49, 3.23, 6.55], [8.23, 1.32, 7.63], [10.77, 3.61, 8.7], [9.49, 1.7, 9.78], [9.48, 3.99, 10.81], [8.22, 2.09, 12.0], [9.51, 3.99, 13.2], [9.5, 1.7, 14.22], [10.78, 3.61, 15.32], [8.24, 1.33, 16.38], [9.5, 3.23, 17.47], [9.49, 0.95, 18.53], [10.76, 2.85, 19.62], [8.22, 0.57, 20.68], [9.48, 2.47, 21.8], [0.67, 2.04, 11.99]], "top_of_the_easiest_route_A": [[3.16, 2.12, 0.0], [1.9, 0.2, 1.2], [1.9, 0.2, 22.81], [5.69, 2.12, 0.0], [4.42, 0.2, 1.2], [4.42, 0.2, 22.81], [6.95, 6.31, 0.0], [5.69, 4.39, 1.2], [5.69, 4.39, 22.81], [6.95, -2.08, 0.0], [5.69, -4.0, 1.2], [5.69, -4.0, 22.81], [8.22, 2.12, 0.0], [6.95, 0.2, 1.2], [6.95, 0.2, 22.81], [9.48, 6.31, 0.0], [8.22, 4.39, 1.2], [8.22, 4.39, 22.81], [9.48, -2.08, 0.0], [8.22, -4.0, 1.2], [8.22, -4.0, 22.81], [10.75, 2.12, 0.0], [9.48, 0.2, 1.2], [9.48, 0.2, 22.81], [1.9, 2.48, 2.2], [0.64, 0.58, 3.33], [3.17, 2.86, 4.36], [1.91, 0.97, 5.48], [1.9, 3.26, 6.5], [0.67, 1.38, 7.64], [3.18, 3.67, 8.56], [1.94, 1.82, 9.86], [0.65, 2.06, 12.0], [1.87, 3.92, 13.13], [1.9, 1.66, 14.23], [3.18, 3.58, 15.28], [0.64, 1.3, 16.38], [1.91, 3.21, 17.45], [1.9, 0.93, 18.53], [3.17, 2.83, 19.62], [0.64, 0.56, 20.68], [1.9, 2.47, 21.8], [4.43, 2.48, 2.2], [3.16, 0.58, 3.32], [5.7, 2.86, 4.37], [4.43, 0.97, 5.48], [4.45, 3.26, 6.5], [3.17, 1.36, 7.65], [5.67, 3.65, 8.72], [4.41, 1.82, 9.86], [3.18, 1.84, 12.13], [4.48, 3.92, 13.13], [4.46, 1.66, 14.23], [5.7, 3.58, 15.32], [3.17, 1.3, 16.38], [4.43, 3.21, 17.45], [4.43, 0.93, 18.53], [5.69, 2.83, 19.63], [3.16, 0.56, 20.68], [4.42, 2.47, 21.8], [5.69, 6.67, 2.2], [4.43, 4.77, 3.32], [6.96, 7.06, 4.37], [5.71, 5.16, 5.46], [5.71, 7.46, 6.52], [4.46, 5.56, 7.59], [6.97, 7.84, 8.69], [5.68, 5.9, 9.8], [5.71, 8.19, 10.8], [4.44, 6.2, 11.95], [5.71, 8.14, 13.18], [5.7, 5.86, 14.18], [6.96, 7.76, 15.34], [4.43, 5.49, 16.36], [5.69, 7.4, 17.47], [5.69, 5.12, 18.53], [6.96, 7.02, 19.63], [4.43, 4.75, 20.68], [5.69, 6.66, 21.8], [5.69, -1.72, 2.2], [4.42, -3.61, 3.33], [6.96, -1.32, 4.37], [5.69, -3.22, 5.46], [5.69, -0.93, 6.52], [4.44, -2.84, 7.64], [6.95, -0.52, 8.64], [5.74, -2.48, 9.8], [5.7, -0.2, 10.8], [4.45, -2.14, 12.0], [5.71, -0.25, 13.18], [5.71, -2.52, 14.18], [6.98, -0.62, 15.31], [4.44, -2.9, 16.37], [5.71, -0.99, 17.47], [5.7, -3.27, 18.53], [6.96, -1.36, 19.63], [4.43, -3.64, 20.68], [5.69, -1.73, 21.8], [6.96, 2.48, 2.2], [5.69, 0.58, 3.33], [8.22, 2.87, 4.39], [6.96, 0.98, 5.48], [6.96, 3.26, 6.55], [5.68, 1.38, 7.65], [8.23, 3.64, 8.71], [6.95, 1.74, 9.8], [6.92, 3.99, 10.82], [5.71, 2.06, 12.0], [6.98, 3.95, 13.2], [6.98, 1.67, 14.19], [8.23, 3.56, 15.34], [5.71, 1.3, 16.38], [6.96, 3.21, 17.48], [6.96, 0.92, 18.53], [8.22, 2.83, 19.63], [5.69, 0.56, 20.68], [6.95, 2.47, 21.8], [8.22, 6.67, 2.2], [6.96, 4.77, 3.33], [9.48, 7.06, 4.37], [8.23, 5.16, 5.48], [8.23, 7.45, 6.54], [6.96, 5.54, 7.64], [9.49, 7.83, 8.69], [8.24, 5.9, 9.81], [8.23, 8.17, 10.81], [6.97, 6.24, 12.0], [8.24, 8.07, 13.24], [8.23, 5.84, 14.22], [9.51, 7.76, 15.34], [6.96, 5.49, 16.38], [8.23, 7.4, 17.47], [8.22, 5.12, 18.53], [9.49, 7.02, 19.63], [6.96, 4.75, 20.68], [8.22, 6.66, 21.8], [8.22, -1.72, 2.2], [6.95, -3.61, 3.32], [9.49, -1.32, 4.37], [8.23, -3.22, 5.46], [8.23, -0.93, 6.52], [6.95, -2.82, 7.6], [9.52, -0.52, 8.64], [8.24, -2.34, 9.68], [8.23, -0.18, 10.8], [6.98, -2.18, 11.95], [8.24, -0.25, 13.18], [8.24, -2.54, 14.15], [9.49, -0.62, 15.31], [6.97, -2.89, 16.36], [8.23, -0.99, 17.47], [8.22, -3.27, 18.52], [9.49, -1.36, 19.63], [6.96, -3.64, 20.68], [8.22, -1.73, 21.8], [9.48, 2.48, 2.2], [8.22, 0.58, 3.33], [10.74, 2.86, 4.37], [9.5, 0.98, 5.48], [9.5, 3.26, 6.55], [8.23, 1.37, 7.63], [10.8, 3.65, 8.72], [9.51, 1.74, 9.8], [9.56, 4.0, 10.82], [8.24, 2.07, 11.99], [9.48, 3.95, 13.2], [9.5, 1.67, 14.2], [10.76, 3.58, 15.32], [8.23, 1.29, 16.37], [9.49, 3.2, 17.48], [9.49, 0.92, 18.53], [10.76, 2.83, 19.63], [8.22, 0.56, 20.68], [9.48, 2.47, 21.8], [3.18, 4.01, 10.99]]}, "run_times": ["search for forms and paths on the learned potential PET-MAD, 15 runs (107 to 176 atoms): 2 to 2,925 s each on 8 vCPUs (AMD EPYC, Intel Xeon).", "search for forms and paths on the learned potential PET-MAD, 2 runs (175 to 177 atoms): 1,383 to 5,688 s each on 16 vCPUs (AMD EPYC).", "force constants on the learned potential PET-MAD, from which DFT's optimiser starts, 27 runs (175 to 176 atoms): 42 to 131 s each on 8 vCPUs (AMD EPYC, Intel Xeon).", "r²SCAN relaxations of forms, paths and saddles in the DFT code, 27 runs (175 to 176 atoms): 16 to 81 s each on one H100.", "r²SCAN relaxations of forms, paths and saddles in the DFT code, 2 runs (175 to 176 atoms): 2,021 to 2,177 s each on 16 vCPUs (Intel Xeon 6975P-C, Intel Xeon Platinum 8488C).", "r²SCAN single point, with a search for lower electronic states, in the DFT code, 19 runs (107 to 176 atoms): 31 to 55 s each on one H100.", "PBEsol stresses of the perfect crystal, for its lattice, in the DFT code (1 atoms): 4 s on 16 vCPUs (AMD EPYC).", "PBEsol single point, with a search for lower electronic states, in the DFT code, 11 runs (107 to 176 atoms): 20 to 36 s each on one H100.", "RPBE stresses of the perfect crystal, for its lattice, in the DFT code (1 atoms): 5 s on 16 vCPUs (AMD EPYC).", "RPBE single point, with a search for lower electronic states, in the DFT code, 11 runs (107 to 176 atoms): 22 to 48 s each on one H100.", "r²SCAN single point, with a search for lower electronic states, in the DFT code, 2 runs (108 to 176 atoms): 371 to 789 s each on 16 vCPUs (AMD EPYC).", "PBEsol single point, with a search for lower electronic states, in the DFT code (176 atoms): 521 s on 16 vCPUs (AMD EPYC).", "RPBE single point, with a search for lower electronic states, in the DFT code (176 atoms): 469 s on 16 vCPUs (AMD EPYC).", "r²SCAN relaxations of forms, paths and saddles in the DFT code, 7 runs (107 to 108 atoms): 572 to 1,474 s each on 8 vCPUs (AMD EPYC 9755).", "PBEsol single point, with a search for lower electronic states, in the DFT code (108 atoms): 311 s on 8 vCPUs (AMD EPYC).", "RPBE single point, with a search for lower electronic states, in the DFT code (108 atoms): 339 s on 8 vCPUs (AMD EPYC)."]}